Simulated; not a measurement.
{"formula": "Ba2ScSbO6", "space_group": "Fm-3m", "property": "orbital make-up of the electronic states", "method": {"name": "r²SCAN, with Löwdin's projections of the states", "program": "our DFT code", "known_error": "In our tests on 61 crystals, our DFT code and VASP agreed within 0.05 eV on a centre and 1 point on a share nine times in ten, but another choice of orbitals often changes a share by 10 to 60% of itself, and typically moves a centre by 0.1 eV, or by 0.3 for an early metal's d and 0.7 for a metal's p."}, "notes": ["Our DFT code projects the states on free atoms' orbitals, made orthogonal by Löwdin's method, and our own script averages over energy, so counts and shares are approximate.", "A shell's centre is the mean energy of the middle 80% of its filled states, over all its element's atoms, and its marks are the means around their 10% and 90% points. Its count includes its share of the bonds, so a formally empty shell has one too.", "What a shell has below the lowest energy that is counted, as in the 2s bands of N, O and F, is left out, so its count can be short.", "Energies are from the valence-band top, and states are counted down to −12 eV, or −17 for Ba 5p and Sb 5s. A shell may have gaps between its marks, so its centre is a mean and needn't be a level. Weight in a distant band can pull a mark far out, and the centre too.", "The shares of the highest filled and the lowest empty state are means over any states that are degenerate with them. Those within 0.3 eV can differ, since a flatter band nearby can outweigh that state.", "The rest of the states lies in shells that aren't named, such as most elements' outer s, or in no orbital, as between the atoms. Most metals' empty p shells aren't projected on, so their neighbours' counts and shares take in part of that weight.", "The empty d shell of Ba is projected on for the shares, and not for the counts.", "The d shells of Ba and Sc are wide enough to take in part of the neighbours' states, so their weight in the filled states can be too high.", "These states are calculated without spin–orbit coupling, which would split Ba 5p and Sb 5p.", "The remaining notes are on the crystal's structure and ground state.", "The gap in r²SCAN is typically 20 to 30% too narrow, by our tests."], "structure": {"cell": {"a": 8.221}, "sites": [["Ba", "8c", 0.25, 0.25, 0.25], ["Sc", "4a", 0, 0, 0], ["Sb", "4b", 0.5, 0.5, 0.5], ["O", "24e", 0.257, 0, 0]], "relaxed_in": "r²SCAN", "starting_structure": "a guess, made by putting other elements into a known structure and scaling its cell"}, "values": {"filled_shells": {"Ba 5p": {"electrons_per_atom": 5.9, "centre_eV": -10.25, "lower_mark_eV": -10.5, "upper_mark_eV": -9.1}, "Sc 3d": {"electrons_per_atom": 1.3, "centre_eV": -2.51, "lower_mark_eV": -5.8, "upper_mark_eV": -1.3}, "Sb 5s": {"electrons_per_atom": 0.7, "centre_eV": -7.52, "lower_mark_eV": -7.7, "upper_mark_eV": -7.4}, "Sb 5p": {"electrons_per_atom": 1.1, "centre_eV": -4.24, "lower_mark_eV": -4.9, "upper_mark_eV": -3.5}, "O 2p": {"electrons_per_atom": 5.2, "centre_eV": -1.79, "lower_mark_eV": -4.7, "upper_mark_eV": -0.5}}, "shares_within_0.3_eV_of_the_valence_band_top_percent": {"O 2p": 97, "Ba 5d": 2, "the rest": 1}, "shares_within_0.3_eV_of_the_conduction_band_bottom_percent": {"Sc 3d": 35, "Sb 5s": 32, "O 2p": 19, "the rest": 14}, "shares_of_the_highest_filled_state_percent": {"O 2p": 99, "the rest": 1}, "shares_of_the_lowest_empty_state_percent": {"Sc 3d": 37, "Sb 5s": 32, "O 2p": 17, "the rest": 14}}, "ground_state": {"method": "r²SCAN", "program": "our DFT code", "energy_above_hull_meV_per_atom": 0, "magnetic_order": "none"}, "notes_on_the_results": {"notes": ["The highest energy at which Ba 5p holds most of the states is −9.98 eV, and the next band begins 1.95 eV above that.", "The remaining notes are on the crystal's structure and ground state.", "The crystal's relaxation began in space group P2_1/c with 20 atoms in the primitive cell, and ended within 0.03 Å of the higher symmetry of space group Fm-3m."]}, "run_times": {"this_property": ["Our DFT code, r²SCAN single point with density of states, 2 runs (10 atoms, 6×6×6 k-mesh, 12×12×12 k-mesh for the density of states): 7 s each on 16 vCPUs (AMD EPYC).", "Of these, the runs added for the analysis of the shells (methods run: r²SCAN) used 1.9 vCPU-minutes.", "Of these, the runs added for the analysis of the band edges (methods run: r²SCAN) used 1.9 vCPU-minutes.", "A calculation may also rest on runs that weren't added for it."]}}